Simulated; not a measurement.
{"series": "Diffusion of C as an interstitial along interfaces of NiSi (MnP type)", "what_changes": "the liner or cap", "about": "These values are gathered from the members' own records, and the series may have further members that aren't given here. A pair of members is compared in the methods that have both. The methods disagree on it if two put it in opposite orders, each by more than any stated margin, and it's otherwise too close to tell if one is within that margin. Signs are counted likewise. A percentage is null where the mean size is within the margin. Agreement between methods doesn't show that they're right.", "quantities": [{"quantity": "migration barrier in the easiest direction, in eV", "methods_and_checks": [{"for": ["coincidence interface of Pnma NiSi(010) with Ta-terminated WC-type TaN(0001)"], "about": "r²SCAN forms and saddles in the DFT code, from a learned potential's search, with the other methods as single points on those structures, scaled to their own lattices. They're at 0 K, with one defect in a small periodic cell. Each migration barrier counts from the lowest state in its own cell, so an interface that binds the mover can have a higher one than the crystal and still carry more. A migration barrier leaves out the cost of forming the defect. Antisites weren't sought beside a guest, while one of the host's own defects stands for any small group that was found with that atom less or more. Guests weren't tried inside the liner or cap. This sort missed its lab check, of activation energies along wires' interfaces. Differences between liners or caps were off by 0.39 eV, or 128% of their measured size. Real liners and caps are often amorphous, and ours are crystals."}, {"for": ["coincidence interface of Pnma NiSi(010) with two sheets of graphene"], "about": "r²SCAN+rVV10 forms and saddles in the DFT code, from a learned potential's search, with the other methods as single points on those structures, scaled to their own lattices. They're at 0 K, with one defect in a small periodic cell. Each migration barrier counts from the lowest state in its own cell, so an interface that binds the mover can have a higher one than the crystal and still carry more. A migration barrier leaves out the cost of forming the defect. Antisites weren't sought beside a guest, while one of the host's own defects stands for any small group that was found with that atom less or more. Guests weren't tried inside the liner or cap. This sort missed its lab check, of activation energies along wires' interfaces. Differences between liners or caps were off by 0.39 eV, or 128% of their measured size. Real liners and caps are often amorphous, and ours are crystals."}], "members": [{"member": "coincidence interface of Pnma NiSi(010) with Ta-terminated WC-type TaN(0001)", "note": "For C as an interstitial, at the interface: its lowest form also has Ni and Si of the clean cell over 0.7 Å from any site, as when the guest pushes an atom aside or takes its place, or the other material flexes. The clean interface already has Si near a site of the crystal's Ni (1.1 Å from the plane). Sites here are named by their atoms in the clean cell. So a guest or vacancy in such an atom's place is really on the other sublattice, and its binding includes that antisite's removal, while the other element in its place restores the crystal's order.", "r²SCAN": 1.69, "PBEsol": 1.58, "RPBE": 1.55}, {"member": "coincidence interface of Pnma NiSi(010) with two sheets of graphene", "note": "For C as an interstitial, at the interface: in this narrow cell it can travel through its periodic image, by a closed row of displaced atoms or by leaving a part of itself behind, which is no lone defect's route. Such forms, and the hops whose proposed paths do so, were set aside. For C as an interstitial, at the interface: its route along [100] passes a form with an atom on another element's site, and such routes weren't sought systematically. For C as an interstitial, at the interface: in RPBE+D4, the program warns that its dispersion energy at its highest point along [100] may not compare with other structures'.", "r²SCAN+rVV10": 1.96, "rev-vdW-DF2": 1.8, "RPBE+D4": 1.84}]}, {"quantity": "segregation energy of the lowest state, in eV (negative where it's bound)", "methods_and_checks": [{"for": ["coincidence interface of Pnma NiSi(010) with Ta-terminated WC-type TaN(0001)"], "about": "r²SCAN forms and saddles in the DFT code, from a learned potential's search, with the other methods as single points on those structures, scaled to their own lattices. They're at 0 K, with one defect in a small periodic cell. Each migration barrier counts from the lowest state in its own cell, so an interface that binds the mover can have a higher one than the crystal and still carry more. A migration barrier leaves out the cost of forming the defect. Antisites weren't sought beside a guest, while one of the host's own defects stands for any small group that was found with that atom less or more. Guests weren't tried inside the liner or cap. This sort missed its lab check, of activation energies along wires' interfaces. Differences between liners or caps were off by 0.39 eV, or 128% of their measured size. Real liners and caps are often amorphous, and ours are crystals."}, {"for": ["coincidence interface of Pnma NiSi(010) with two sheets of graphene"], "about": "r²SCAN+rVV10 forms and saddles in the DFT code, from a learned potential's search, with the other methods as single points on those structures, scaled to their own lattices. They're at 0 K, with one defect in a small periodic cell. Each migration barrier counts from the lowest state in its own cell, so an interface that binds the mover can have a higher one than the crystal and still carry more. A migration barrier leaves out the cost of forming the defect. Antisites weren't sought beside a guest, while one of the host's own defects stands for any small group that was found with that atom less or more. Guests weren't tried inside the liner or cap. This sort missed its lab check, of activation energies along wires' interfaces. Differences between liners or caps were off by 0.39 eV, or 128% of their measured size. Real liners and caps are often amorphous, and ours are crystals."}], "members": [{"member": "coincidence interface of Pnma NiSi(010) with Ta-terminated WC-type TaN(0001)", "note": "For C as an interstitial, at the interface: its lowest form also has Ni and Si of the clean cell over 0.7 Å from any site, as when the guest pushes an atom aside or takes its place, or the other material flexes. The clean interface already has Si near a site of the crystal's Ni (1.1 Å from the plane). Sites here are named by their atoms in the clean cell. So a guest or vacancy in such an atom's place is really on the other sublattice, and its binding includes that antisite's removal, while the other element in its place restores the crystal's order.", "r²SCAN": -2.41, "PBEsol": -2.44, "RPBE": -2.29}, {"member": "coincidence interface of Pnma NiSi(010) with two sheets of graphene", "note": "For C as an interstitial, at the interface: in this narrow cell it can travel through its periodic image, by a closed row of displaced atoms or by leaving a part of itself behind, which is no lone defect's route. Such forms, and the hops whose proposed paths do so, were set aside. For C as an interstitial, at the interface: its route along [100] passes a form with an atom on another element's site, and such routes weren't sought systematically. For C as an interstitial, at the interface: in RPBE+D4, the program warns that its dispersion energy at its highest point along [100] may not compare with other structures'.", "r²SCAN+rVV10": -2.58, "rev-vdW-DF2": -2.31, "RPBE+D4": -2.62}]}, {"quantity": "migration barrier in the easiest direction less the perfect crystal's, in eV", "methods_and_checks": [{"for": ["coincidence interface of Pnma NiSi(010) with Ta-terminated WC-type TaN(0001)"], "about": "r²SCAN forms and saddles in the DFT code, from a learned potential's search, with the other methods as single points on those structures, scaled to their own lattices. They're at 0 K, with one defect in a small periodic cell. Each migration barrier counts from the lowest state in its own cell, so an interface that binds the mover can have a higher one than the crystal and still carry more. A migration barrier leaves out the cost of forming the defect. Antisites weren't sought beside a guest, while one of the host's own defects stands for any small group that was found with that atom less or more. Guests weren't tried inside the liner or cap. This sort missed its lab check, of activation energies along wires' interfaces. Differences between liners or caps were off by 0.39 eV, or 128% of their measured size. Real liners and caps are often amorphous, and ours are crystals."}, {"for": ["coincidence interface of Pnma NiSi(010) with two sheets of graphene"], "about": "r²SCAN+rVV10 forms and saddles in the DFT code, from a learned potential's search, with the other methods as single points on those structures, scaled to their own lattices. They're at 0 K, with one defect in a small periodic cell. Each migration barrier counts from the lowest state in its own cell, so an interface that binds the mover can have a higher one than the crystal and still carry more. A migration barrier leaves out the cost of forming the defect. Antisites weren't sought beside a guest, while one of the host's own defects stands for any small group that was found with that atom less or more. Guests weren't tried inside the liner or cap. This sort missed its lab check, of activation energies along wires' interfaces. Differences between liners or caps were off by 0.39 eV, or 128% of their measured size. Real liners and caps are often amorphous, and ours are crystals."}], "members": [{"member": "coincidence interface of Pnma NiSi(010) with Ta-terminated WC-type TaN(0001)", "note": "For C as an interstitial, at the interface: its lowest form also has Ni and Si of the clean cell over 0.7 Å from any site, as when the guest pushes an atom aside or takes its place, or the other material flexes. The clean interface already has Si near a site of the crystal's Ni (1.1 Å from the plane). Sites here are named by their atoms in the clean cell. So a guest or vacancy in such an atom's place is really on the other sublattice, and its binding includes that antisite's removal, while the other element in its place restores the crystal's order.", "r²SCAN": 0.67, "PBEsol": 0.64, "RPBE": 0.65}, {"member": "coincidence interface of Pnma NiSi(010) with two sheets of graphene", "note": "For C as an interstitial, at the interface: in this narrow cell it can travel through its periodic image, by a closed row of displaced atoms or by leaving a part of itself behind, which is no lone defect's route. Such forms, and the hops whose proposed paths do so, were set aside. For C as an interstitial, at the interface: its route along [100] passes a form with an atom on another element's site, and such routes weren't sought systematically. For C as an interstitial, at the interface: in RPBE+D4, the program warns that its dispersion energy at its highest point along [100] may not compare with other structures'.", "r²SCAN+rVV10": 0.94, "rev-vdW-DF2": 0.9, "RPBE+D4": 0.82}]}, {"quantity": "activation energy of that mover's dilute flux in the easiest direction less the perfect crystal's, in eV (with the segregation energy counted)", "methods_and_checks": [{"for": ["coincidence interface of Pnma NiSi(010) with Ta-terminated WC-type TaN(0001)"], "about": "r²SCAN forms and saddles in the DFT code, from a learned potential's search, with the other methods as single points on those structures, scaled to their own lattices. They're at 0 K, with one defect in a small periodic cell. Each migration barrier counts from the lowest state in its own cell, so an interface that binds the mover can have a higher one than the crystal and still carry more. A migration barrier leaves out the cost of forming the defect. Antisites weren't sought beside a guest, while one of the host's own defects stands for any small group that was found with that atom less or more. Guests weren't tried inside the liner or cap. This sort missed its lab check, of activation energies along wires' interfaces. Differences between liners or caps were off by 0.39 eV, or 128% of their measured size. Real liners and caps are often amorphous, and ours are crystals."}, {"for": ["coincidence interface of Pnma NiSi(010) with two sheets of graphene"], "about": "r²SCAN+rVV10 forms and saddles in the DFT code, from a learned potential's search, with the other methods as single points on those structures, scaled to their own lattices. They're at 0 K, with one defect in a small periodic cell. Each migration barrier counts from the lowest state in its own cell, so an interface that binds the mover can have a higher one than the crystal and still carry more. A migration barrier leaves out the cost of forming the defect. Antisites weren't sought beside a guest, while one of the host's own defects stands for any small group that was found with that atom less or more. Guests weren't tried inside the liner or cap. This sort missed its lab check, of activation energies along wires' interfaces. Differences between liners or caps were off by 0.39 eV, or 128% of their measured size. Real liners and caps are often amorphous, and ours are crystals."}], "members": [{"member": "coincidence interface of Pnma NiSi(010) with Ta-terminated WC-type TaN(0001)", "note": "For C as an interstitial, at the interface: its lowest form also has Ni and Si of the clean cell over 0.7 Å from any site, as when the guest pushes an atom aside or takes its place, or the other material flexes. The clean interface already has Si near a site of the crystal's Ni (1.1 Å from the plane). Sites here are named by their atoms in the clean cell. So a guest or vacancy in such an atom's place is really on the other sublattice, and its binding includes that antisite's removal, while the other element in its place restores the crystal's order.", "r²SCAN": -1.74, "PBEsol": -1.8, "RPBE": -1.63}, {"member": "coincidence interface of Pnma NiSi(010) with two sheets of graphene", "note": "For C as an interstitial, at the interface: in this narrow cell it can travel through its periodic image, by a closed row of displaced atoms or by leaving a part of itself behind, which is no lone defect's route. Such forms, and the hops whose proposed paths do so, were set aside. For C as an interstitial, at the interface: its route along [100] passes a form with an atom on another element's site, and such routes weren't sought systematically. For C as an interstitial, at the interface: in RPBE+D4, the program warns that its dispersion energy at its highest point along [100] may not compare with other structures'.", "r²SCAN+rVV10": -1.64, "rev-vdW-DF2": -1.41, "RPBE+D4": -1.8}]}]}